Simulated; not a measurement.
{"series": "added HX (2.1 per nm², or 4 for each (1×1) cell of the unreconstructed face), on hydroxylated bixbyite Y₂O₃(111), with 3.1 bridging OH per nm²", "what_changes": "the halogen X", "about": "These values are gathered from the members' own records, and the series may have further members that aren't given here. A pair of members is compared in the methods that have both. The methods disagree on it if two put it in opposite orders, each by more than any stated margin, and it's otherwise too close to tell if one is within that margin. Signs are counted likewise. A percentage is null where the mean size is within the margin. Agreement between methods doesn't show that they're right.", "quantities": [{"quantity": "the mean energy of HX(g) → HX(surface, split or whole), in eV", "methods_and_checks": ["r²SCAN+rVV10, on the lowest structures that a search on learned potentials and DFT's relaxations found. A mean or a change counts from the starting surface. RPBE, rev-vdW-DF2 and HSE06 are single points on the r²SCAN+rVV10 structures and lattice, and of those only rev-vdW-DF2 has dispersion. The cell keeps the untreated lattice, so a modified layer can be strained. Energies have no zero-point, thermal or spin–orbit terms, and none is a barrier. These values haven't been checked against measurements."], "members": [{"member": "F", "note": "Back bonds broken in the cell: 0. Added atoms that lie beneath a neighbour, other than H on N, O or a halogen: 3. Still whole: 0 of the 4 HF.", "r²SCAN+rVV10": -2.46, "RPBE": -1.61, "rev-vdW-DF2": -2.16, "HSE06": -2.11}, {"member": "Cl", "note": "Back bonds broken in the cell: 3. Added atoms that lie beneath a neighbour, other than H on N, O or a halogen: 0. Still whole: 0 of the 4 HCl. New bonds among the surface's own atoms: 6 Y–O.", "r²SCAN+rVV10": -2.63, "RPBE": -1.68, "rev-vdW-DF2": -2.31, "HSE06": -2.27}], "agreement": {"margin": 0.03, "all methods": {"on_each_member's_sign": {"agree": 2, "disagree": 0}, "on_each_pair's_order": {"agree": 1, "disagree": 0}}, "RPBE against r²SCAN+rVV10": {"on_each_member's_sign": {"agree": 2, "disagree": 0}, "on_each_pair's_order": {"agree": 1, "disagree": 0}, "mean_difference": 0.9, "mean_absolute_difference_as_percent_of_the_mean_size": 35.4, "mean_absolute_difference_in_changes_between_members_as_percent_of_their_mean_size": 58.8}, "rev-vdW-DF2 against r²SCAN+rVV10": {"on_each_member's_sign": {"agree": 2, "disagree": 0}, "on_each_pair's_order": {"agree": 1, "disagree": 0}, "mean_difference": 0.31, "mean_absolute_difference_as_percent_of_the_mean_size": 12.2, "mean_absolute_difference_in_changes_between_members_as_percent_of_their_mean_size": 11.8}, "HSE06 against r²SCAN+rVV10": {"on_each_member's_sign": {"agree": 2, "disagree": 0}, "on_each_pair's_order": {"agree": 1, "disagree": 0}, "mean_difference": 0.355, "mean_absolute_difference_as_percent_of_the_mean_size": 13.9, "mean_absolute_difference_in_changes_between_members_as_percent_of_their_mean_size": 5.9}}}, {"quantity": "the rise of the vacuum level over the slab's inside, in eV", "methods_and_checks": ["r²SCAN+rVV10, on the lowest structures that a search on learned potentials and DFT's relaxations found. A mean or a change counts from the starting surface. RPBE, rev-vdW-DF2 and HSE06 are single points on the r²SCAN+rVV10 structures and lattice, and of those only rev-vdW-DF2 has dispersion. The cell keeps the untreated lattice, so a modified layer can be strained. Energies have no zero-point, thermal or spin–orbit terms, and none is a barrier. These values haven't been checked against measurements. A rebuilt layer's shift of levels depends on the structure that its search ended in, which all the methods share. In 76 such layers a second search moved it by a mean 22% (0.24 eV) in r²SCAN+rVV10, and by up to 2 eV, with a change of sign. It moved 78 plain overlayers' shifts by a mean 4%, and seven of those by 0.05 to 0.5 eV."], "members": [{"member": "F", "r²SCAN+rVV10": -0.59, "RPBE": -0.54, "rev-vdW-DF2": -0.58, "HSE06": -0.62}, {"member": "Cl", "r²SCAN+rVV10": 0.26, "RPBE": 0.29, "rev-vdW-DF2": 0.24, "HSE06": 0.26}], "agreement": {"margin": 0.03, "all methods": {"on_each_member's_sign": {"agree": 2, "disagree": 0}, "on_each_pair's_order": {"agree": 1, "disagree": 0}}, "RPBE against r²SCAN+rVV10": {"on_each_member's_sign": {"agree": 2, "disagree": 0}, "on_each_pair's_order": {"agree": 1, "disagree": 0}, "mean_difference": 0.04, "mean_absolute_difference_as_percent_of_the_mean_size": 9.4, "mean_absolute_difference_in_changes_between_members_as_percent_of_their_mean_size": 2.4}, "rev-vdW-DF2 against r²SCAN+rVV10": {"on_each_member's_sign": {"agree": 2, "disagree": 0}, "on_each_pair's_order": {"agree": 1, "disagree": 0}, "mean_difference": -0.005, "mean_absolute_difference_as_percent_of_the_mean_size": 3.5, "mean_absolute_difference_in_changes_between_members_as_percent_of_their_mean_size": 3.5}, "HSE06 against r²SCAN+rVV10": {"on_each_member's_sign": {"agree": 2, "disagree": 0}, "on_each_pair's_order": {"agree": 1, "disagree": 0}, "mean_difference": -0.015, "mean_absolute_difference_as_percent_of_the_mean_size": 3.5, "mean_absolute_difference_in_changes_between_members_as_percent_of_their_mean_size": 3.5}}}, {"quantity": "the energy to take off H₂O(g), in eV", "methods_and_checks": ["r²SCAN+rVV10. Each value is one local removal from the lowest structure that a search found, with ligands from within 5 Å. What stays behind was only relaxed, so a value is an upper bound, and can jump by several eV between members with the atom that was within reach and how well its hole heals. All the methods share those structures, so their agreement doesn't make such a jump a trend in etching. None has been checked against a measurement. RPBE, rev-vdW-DF2 and HSE06 are single points on the r²SCAN+rVV10 structures and lattice, and of those only rev-vdW-DF2 has dispersion. The cell keeps the untreated lattice, so a modified layer can be strained. Energies have no zero-point, thermal or spin–orbit terms, and none is a barrier."], "members": [{"member": "F", "note": "Bonds cut: 3 Y–O and 1 O–H. It had 1 of its 2 ligands, and took 1 from other atoms.", "r²SCAN+rVV10": 1.72, "RPBE": 0.79, "rev-vdW-DF2": 1.44, "HSE06": 1.33}, {"member": "Cl", "note": "Bonds cut: 3 Y–O and 1 O–H. It had 1 of its 2 ligands, and took 1 from other atoms.", "r²SCAN+rVV10": 2.17, "RPBE": 1.54, "rev-vdW-DF2": 1.96, "HSE06": 1.86}], "agreement": {"margin": 0.03, "all methods": {"on_each_member's_sign": {"agree": 2, "disagree": 0}, "on_each_pair's_order": {"agree": 1, "disagree": 0}}, "RPBE against r²SCAN+rVV10": {"on_each_member's_sign": {"agree": 2, "disagree": 0}, "on_each_pair's_order": {"agree": 1, "disagree": 0}, "mean_difference": -0.78, "mean_absolute_difference_as_percent_of_the_mean_size": 40.1, "mean_absolute_difference_in_changes_between_members_as_percent_of_their_mean_size": 66.7}, "rev-vdW-DF2 against r²SCAN+rVV10": {"on_each_member's_sign": {"agree": 2, "disagree": 0}, "on_each_pair's_order": {"agree": 1, "disagree": 0}, "mean_difference": -0.245, "mean_absolute_difference_as_percent_of_the_mean_size": 12.6, "mean_absolute_difference_in_changes_between_members_as_percent_of_their_mean_size": 15.6}, "HSE06 against r²SCAN+rVV10": {"on_each_member's_sign": {"agree": 2, "disagree": 0}, "on_each_pair's_order": {"agree": 1, "disagree": 0}, "mean_difference": -0.35, "mean_absolute_difference_as_percent_of_the_mean_size": 18.0, "mean_absolute_difference_in_changes_between_members_as_percent_of_their_mean_size": 17.8}}}]}